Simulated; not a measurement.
{"series": "Pairs of C on a site of P with a defect on a site of In in zinc-blende InP, at the charge 0", "what_changes": "the partner", "about": "These values are gathered from the members' own records, and the series may have further members that aren't given here. A pair of members is compared in the methods that have both. The methods disagree on it if two put it in opposite orders, each by more than any stated margin, and it's otherwise too close to tell if one is within that margin. Signs are counted likewise. A percentage is null where the mean size is within the margin. Agreement between methods doesn't show that they're right.", "quantities": [{"quantity": "the relaxation volume, in Å³", "methods_and_checks": ["Plane-wave PAW DFT, from supercells' stresses, with each method on its own lattice. Against measurements, and as a share of their mean size, HSE06 missed the volumes of 12 dopants in Si, Ge, GaAs and diamond by 20% on average, the pressure shifts of 16 levels in Si, Ge, GaAs and InP by 19%, and the traceless dipoles of 6 defects in Si and diamond by 26%, with every clear sign right. Most of those levels' shifts are largely the band's own. No other host was checked, and so no oxide or nitride."], "members": [{"member": "P on a site of In", "HSE06": -36.7, "DD-r²SCAN": -35.6, "r²SCAN": -35.5}, {"member": "Si on a site of In", "HSE06": -42.8, "DD-r²SCAN": -41.9, "r²SCAN": -42.3}, {"member": "Sn on a site of In", "HSE06": -23.5, "DD-r²SCAN": -22.9, "r²SCAN": -22.8}], "agreement": {"margin": 0.7, "all methods": {"on_each_member's_sign": {"agree": 3, "disagree": 0}, "on_each_pair's_order": {"agree": 3, "disagree": 0}}, "DD-r²SCAN against HSE06": {"on_each_member's_sign": {"agree": 3, "disagree": 0}, "on_each_pair's_order": {"agree": 3, "disagree": 0}, "mean_difference": 0.867, "mean_absolute_difference_as_percent_of_the_mean_size": 2.5, "mean_absolute_difference_in_changes_between_members_as_percent_of_their_mean_size": 2.6}, "r²SCAN against HSE06": {"on_each_member's_sign": {"agree": 3, "disagree": 0}, "on_each_pair's_order": {"agree": 3, "disagree": 0}, "mean_difference": 0.8, "mean_absolute_difference_as_percent_of_the_mean_size": 2.3, "mean_absolute_difference_in_changes_between_members_as_percent_of_their_mean_size": 3.6}}}]}